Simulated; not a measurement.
{"formula": "PuCm2O6", "space_group": "P-3m1", "property": "orbital make-up of the electronic states", "method": {"name": "r²SCAN+U (U = 1 eV on Pu), with Löwdin's projections of the states", "program": "dft", "known_error": "We haven't tested it with a U on an f shell, and without a U another choice of orbitals often changes a share by 10 to 60% of itself, and typically moves a centre by 0.1 eV, or by 0.3 for an early metal's d and 0.7 for a metal's p."}, "notes": ["The DFT code projects the states on free atoms' orbitals, made orthogonal by Löwdin's method, and our own script averages over energy, so counts and shares are approximate.", "A shell's centre is the mean energy of the middle 80% of its filled states, over all its element's atoms, and its marks are the means around their 10% and 90% points. Its count includes its share of the bonds, so a formally empty shell has one too.", "What a shell has below the lowest energy that is counted, as in the 2s bands of N, O and F, is left out, so its count can be short.", "Energies are from the Fermi level, and states are counted down to −12 eV. A shell may have gaps between its marks, so its centre is a mean and needn't be a level. Weight in a distant band can pull a mark far out, and the centre too.", "The U lowers the filled states of the shell that it acts on and raises the empty ones, so these figures depend on its size.", "In reality the 5f states of Pu and Cm are much changed by spin–orbit coupling and by correlation, which are left out, so their figures are only a rough guide.", "Densities of states are of both spins, and are converged to about 5%, except beside narrow peaks and in dips. Those at the Fermi level are averaged over about 0.1 eV, so beside a steep edge they take in its tail.", "The rest of the states lies in shells that aren't named, such as most elements' outer s, or in no orbital, as between the atoms. Most metals' empty p shells aren't projected on, so their neighbours' counts and shares take in part of that weight.", "The d shells of Pu and Cm are wide enough to take in part of the neighbours' states, so their weight in the filled states and at the Fermi level can be too high.", "The remaining notes are on the crystal's structure and ground state.", "Nearly all the compounds of Cm from which the hull is built are copies of like elements' compounds, so a missing competing phase is likelier than usual.", "r²SCAN+U can choose the wrong magnetic order, or give one to a crystal that really has none."], "caution": "The crystal's structure or ground state is in some doubt; see the notes after the results.", "values": {"filled_shells": {"Pu 6d": {"electrons_per_atom": 1.4, "centre_eV": -4.22, "lower_mark_eV": -5.1, "upper_mark_eV": -2.2}, "Pu 5f": {"electrons_per_atom": 4.7, "centre_eV": -2.06, "lower_mark_eV": -3.9, "upper_mark_eV": -1.0}, "Cm 6d": {"electrons_per_atom": 1.2, "centre_eV": -3.62, "lower_mark_eV": -4.8, "upper_mark_eV": -1.8}, "Cm 5f": {"electrons_per_atom": 6.9, "centre_eV": -1.75, "lower_mark_eV": -3.1, "upper_mark_eV": -0.7}, "O 2p": {"electrons_per_atom": 4.7, "centre_eV": -2.99, "lower_mark_eV": -4.7, "upper_mark_eV": -1.2}}, "states_at_the_fermi_level_per_eV_per_atom": 0.3, "mean_states_per_eV_per_atom_in_ranges_from_the_fermi_level": {"−1.5 to 0 eV": 0.71, "−0.3 to 0 eV": 0.37, "0 to 0.3 eV": 0.29, "0 to 1.5 eV": 0.28}, "shares_at_the_fermi_level_percent": {"Cm 5f": 52, "O 2p": 39, "Pu 5f": 4, "Cm 6d": 2, "the rest": 3}, "states_at_the_fermi_level_per_eV_per_atom_of_its_element": {"Pu 6d": 0.013, "Pu 5f": 0.1, "Cm 6d": 0.02, "Cm 5f": 0.7, "O 2p": 0.17}}, "structure": {"cell": {"a": 3.875, "c": 9.159}, "sites": [["Pu", "1a", 0, 0, 0], ["Cm", "2d", "1/3", "2/3", 0.3325], ["O", "2c", 0, 0, 0.2307], ["O", "2d", "1/3", "2/3", 0.0701], ["O", "2d", "1/3", "2/3", 0.5889]], "relaxed_in": "r²SCAN+U (U = 1 eV on Pu)", "starting_structure": "a guess, made by putting other elements into another crystal's structure, with its cell estimated from like compounds, by learned potentials and a fit to DFT's volumes"}, "ground_state": {"method": "r²SCAN+U", "program": "dft", "energy_above_hull_meV_per_atom": 0, "magnetic_order": "ferromagnetic", "kind_of_order_is_decided_in_this_method": false}, "notes_on_the_results": {"notes": ["Within 1.5 eV of the Fermi level the density of states, per eV and atom and averaged over about 0.1 eV, is highest (2.20) at the lower end of that range. Within 1.5 eV of the Fermi level it is lowest (0.026) at +0.50 eV.", "The remaining notes are on the crystal's structure and ground state.", "The ground state's moments on plutonium are the spins alone, without the orbital moments that spin–orbit coupling brings. The real moments on plutonium, and their order, may be quite different, or they may vanish.", "The magnetic order is undecided, since the lowest states are too close to rank with confidence.", "The electrons with a U may settle in several states, and this is the lowest that a search found in this cell.", "The crystal comes out as a metal with its U, which suits insulators: a U favours moments, and an order of charges or orbitals that would open a gap can be missed."]}, "run_times": {"this_property": ["r²SCAN+U single point with density of states (9 atoms, 484 k-points, 2,800-point k-mesh for the density of states, spin-polarised): 54 s on 16 vCPUs (Intel Xeon)."]}}